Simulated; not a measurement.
{"material": "R-3m Bi(01-12) on R-3m Ba₃P₂O₈(0001)", "family": "metals on semiconductors and insulators", "design": {"substrate": "Ba3P2O8", "film": "Bi", "fit": 1}, "method": "One abrupt interface between two stoichiometric slabs in vacuum, at 0 K, with the film strained to the substrate. Indices are on the axes of each space group's standard setting. Each crystal was relaxed beforehand in r²SCAN+rVV10 in VASP. The learned potential PET-MAD ranked its faces and endings, and with D3 chose the arrangement, and but for magnetic metals and some other magnets set the film's thinning and inner displacements and each slab's far face, which DFT holds as they are. r²SCAN+rVV10 in our DFT code (PAW, 480 eV, dipole correction) relaxed up to 6 Å on each side of the interface, and the same atoms of each slab alone, for up to three pairs of endings. The values are those of the pair with the highest work of separation less the cost of its two cuts, which is the potential's less what the bare slabs gain in DFT. Band edges are those of the unstrained bulk crystals in HSE06, plus any spin–orbit shift from r²SCAN in VASP, lined up by the atoms' potentials in each slab's middle, and followed to the interface along any field there.", "check_against_measurements": {"summary": "The barriers were compared with published measurements on 249 pairs, whatever face was measured and with a pair's two barriers related by its measured gap, and were 0.45 eV off for electrons and 0.53 for holes (root mean square), with the largest misses on wide gaps. Their differences between two substrates under one metal beat predicting none, though for electrons only narrowly without the gaps of over 5 eV, but those between two metals on one substrate didn't: they were 0.44 eV off against 0.38, though 70% of those measured at 0.2 eV or more had the right sign. The works were compared with those of 62 pairs, mostly from liquid drops on ceramics or glass and then raised by 28% (the median by which the solid metals' calculated surface energies exceed their liquids' measured surface tensions), and were 0.76 J/m² too high on average, most of all on nitrides, SiC and diamond, and their differences were worse than predicting none (1.04 against 0.54 J/m²). The dipole is unchecked. Where two metals' barriers were calculated to differ by 0.65 eV or more, the measured difference was typically a third of that, so a ranking of metals is the calculation's, and may not hold in real contacts. The 25 electron barriers that were calculated at 0.6 eV or less, with 1.5 eV or more for holes, were 0.5 eV too low on average. About a fifth of the library was added after this comparison: most of its magnets, ordered alloys and semimetals, every crystal of over 24 atoms, and those with Pr, Nd or a noble gas. Eleven electron barriers with those metals, seven of them Cr's, were then 0.77 eV off, or 0.43 without Cr on BN, which was 2.2 eV too low. Three more were stopped unfinished.", "properties": {"electron barrier": {"bar": "missed, with an error in a change of substrate of 0.63 eV, against a bar of 0.40 and 1.31 for predicting no change", "least_change_taken_as_resolved": "0.65 eV"}, "hole barrier": {"bar": "missed, with an error in a change of substrate of 0.80 eV, against a bar of 0.40 and 1.71 for predicting no change", "least_change_taken_as_resolved": "0.8 eV"}}, "failed": {"a barrier's change between two metals on one substrate": "an error of 0.44 eV, against a bar of 0.40 and 0.38 for predicting no change", "work of separation": "an error in a change of 1.04 J/m², against a bar of 0.45 and 0.54 for predicting no change"}}, "known_limit": "Against measurements of liquid metals on crystals with a gap, this method's works of separation did worse than predicting no change. They are those of ideal, clean faces, and can be many times the measured ones, above all on diamond, SiC and nitrides. Our DFT code often warns that a k-mesh, which is shifted off Γ, lacks the crystal's symmetry. For 107 bulk crystals with that warning, the HSE06 gaps were within 0.1 eV of VASP's. Its effect on the slabs is untested.", "warnings": ["So thin a slab of Bi(01-12) tends to pair its four planes into two bilayers, and then lacks the bulk's interior.", "Nothing tests how far the two crystals would react in time, or whether this interface could be grown. Other faces, endings or oxygen contents can give very different values."], "caution": "Some of these results are doubtful; see the notes after them.", "substrate": {"formula": "Ba3P2O8", "space_group": "R-3m", "lattice_lengths_A": [5.575, 5.575, 20.902], "face": "(0001)", "cells_in_the_ending": 1, "outer_planes_before_relaxing": "Ba, O₃ at 0.5 Å, P at 1.1 Å, BaO₂ at 2.6 Å", "on_the_relaxed_bare_face": "each element's outermost atom lies at a depth of 0.0 Å for Ba, 0.4 Å for O and 0.9 Å for P", "hse06_gap_eV": 7.06, "r2scan_rvv10_gap_without_spin_orbit_coupling_eV": 5.98, "spin_orbit_coupling_included": true, "bare_ionisation_energy_eV": 5.31, "bare_electron_affinity_eV": -1.75}, "film": {"formula": "Bi", "space_group": "R-3m", "lattice_lengths_A": [4.524, 4.524, 12.052], "face": "(01-12)", "cells_in_the_ending": 1, "outer_planes_before_relaxing": "Bi₂, Bi₂ at 3.4 Å", "note": "The lattice lengths are the unstrained crystal's, and the bare levels the strained film's.", "bare_work_function_eV": 4.11}, "fit": "6 cells of Bi(01-12) on 5 of Ba₃P₂O₈(0001), with [01-1-1] along [10-10], in 134.6 Å² and 243 atoms; the film is strained by +2.7% and +0.8% in the plane and −0.4% along its normal", "values": {"electron_barrier_eV": 5.13, "hole_barrier_eV": 1.93, "work_of_separation_J_per_m2": 0.32, "shortest_distance_across_A": 3.66, "interface_dipole_eV": 0.73}, "standard_errors": {}, "definitions": {"electron_barrier_eV": "The substrate's conduction edge less the Fermi level.", "hole_barrier_eV": "The Fermi level less the substrate's valence edge.", "work_of_separation_J_per_m2": "The energy to part the interface into two relaxed slabs, with the film still strained.", "shortest_distance_across_A": "The shortest distance between an atom of the substrate and one of the film.", "interface_dipole_eV": "How far joining raises the film's levels against the substrate's, from where a common vacuum level puts them."}, "search": ["the learned potential PET-MAD, with D3's dispersion, relaxed 32 placings, and has a work of separation of 0.33 J/m² for this one", "Ba₃P₂O₈ ends, before relaxing and in one cell of its face, in Ba, O₃ at 0.5 Å, P at 1.1 Å, BaO₂ at 2.6 Å", "Bi ends, before relaxing and in one cell of its face, in Bi₂, Bi₂ at 3.4 Å"], "other_endings": [], "bonding": "shortest distance across 3.66 Å (Bi–Ba, the film's atom first); contacts within 1.17 times their covalent radii and 0.7 Å of both atoms' shortest: Bi–Ba 8.2 per nm² at 3.66–4.23 Å", "structure": {"cell_A": [[0.0, 9.656, 0.0], [-13.938, -4.828, 0.0], [0.0, 0.0, 44.8]], "symbols": "Ba O O O P O Ba O P O O O Ba Ba O O O P O Ba O P O O O Ba Ba O O O P O Ba O P O O O Ba Ba O O O P O Ba O P O O O Ba Ba O O O P O Ba O P O O O Ba Ba O O O P O Ba O P O O O Ba Ba O O O P O Ba O P O O O Ba Ba O O O P O Ba O P O O O Ba Ba O O O P O Ba O P O O O Ba Ba O O O P O Ba O P O O O Ba Ba O O O P O Ba O P O O O Ba Ba O O O P O Ba O P O O O Ba Ba O O O P O Ba O P O O O Ba Ba O O O P O Ba O P O O O Ba Ba O O O P O Ba O P O O O Ba Bi Bi Bi Bi Bi Bi Bi Bi Bi Bi Bi Bi Bi Bi Bi Bi Bi Bi Bi Bi Bi Bi Bi Bi Bi Bi Bi Bi Bi Bi Bi Bi Bi Bi Bi Bi Bi Bi Bi Bi Bi Bi Bi Bi Bi Bi Bi Bi", "substrate_atoms": 195, "positions_from_the_learned_potential_A": [[-8.36, 4.83, 6.53], [-7.11, 2.33, 6.97], [-9.62, 2.34, 6.97], [-8.37, 0.16, 6.96], [-8.36, 1.61, 7.5], [-8.37, 1.6, 9.05], [-11.15, 3.22, 9.0], [-8.36, 4.83, 9.06], [-13.94, 4.83, 10.6], [-9.62, 4.1, 11.12], [-12.68, 4.1, 11.12], [-11.15, 1.45, 11.12], [-8.36, 1.61, 11.66], [-11.15, 3.22, 13.39], [-9.89, 0.73, 13.93], [-6.83, 0.73, 13.93], [-8.36, 3.37, 13.93], [-13.94, 4.83, 14.46], [-11.15, 0.0, 15.99], [-8.36, 1.61, 16.01], [-11.15, 3.22, 16.02], [-11.15, 3.22, 17.56], [-12.41, 2.49, 18.09], [-9.89, 2.49, 18.09], [-11.15, 4.67, 18.09], [-11.15, 0.0, 18.63], [-8.36, 1.61, 20.35], [-9.89, 3.95, 20.88], [-12.41, 3.95, 20.88], [-11.15, 1.76, 20.86], [-11.15, 3.22, 21.39], [-11.15, 3.2, 22.93], [-11.15, 0.01, 23.01], [-8.36, 1.57, 22.97], [-8.36, 1.61, 24.51], [-9.62, 0.89, 25.06], [-7.1, 0.89, 25.06], [-8.35, 3.06, 25.02], [-11.15, 3.21, 25.47], [-2.79, 4.83, 6.53], [-1.53, 2.33, 6.97], [-4.04, 2.34, 6.97], [-2.8, 0.16, 6.96], [-2.79, 1.61, 7.5], [-2.79, 1.6, 9.05], [-5.57, 3.22, 9.0], [-2.79, 4.83, 9.06], [-8.36, 4.83, 10.6], [-4.05, 4.1, 11.12], [-7.1, 4.1, 11.12], [-5.58, 1.45, 11.12], [-2.79, 1.61, 11.66], [-5.58, 3.22, 13.39], [-4.32, 0.73, 13.93], [-1.26, 0.73, 13.93], [-2.79, 3.37, 13.93], [-8.36, 4.83, 14.46], [-5.58, 0.0, 15.99], [-2.79, 1.61, 16.01], [-5.58, 3.22, 16.02], [-5.58, 3.22, 17.56], [-6.83, 2.49, 18.09], [-4.32, 2.49, 18.09], [-5.58, 4.67, 18.09], [-5.58, 0.0, 18.63], [-2.79, 1.61, 20.35], [-4.31, 3.95, 20.87], [-6.84, 3.95, 20.87], [-5.58, 1.76, 20.86], [-5.58, 3.22, 21.39], [-5.57, 3.2, 22.93], [-5.57, 0.02, 23.01], [-2.79, 1.58, 22.97], [-2.79, 1.61, 24.52], [-4.04, 0.89, 25.07], [-1.53, 0.89, 25.06], [-2.79, 3.07, 25.02], [-5.57, 3.22, 25.46], [-5.57, -0.0, 6.53], [-4.32, 7.16, 6.97], [-6.83, 7.17, 6.97], [-5.58, 4.99, 6.96], [-5.58, 6.44, 7.5], [-5.58, 6.43, 9.05], [-8.36, -1.61, 9.0], [-5.57, -0.0, 9.06], [-11.15, 0.0, 10.6], [-6.83, -0.73, 11.12], [-9.89, -0.73, 11.12], [-8.36, 6.28, 11.12], [-5.58, 6.44, 11.66], [-8.36, -1.61, 13.39], [-7.1, 5.56, 13.93], [-4.05, 5.56, 13.93], [-5.58, -1.45, 13.93], [-11.15, -0.0, 14.46], [-8.36, 4.83, 15.99], [-5.58, 6.44, 16.01], [-8.36, -1.61, 16.02], [-8.36, -1.61, 17.56], [-9.62, -2.34, 18.09], [-7.1, -2.34, 18.09], [-8.36, -0.15, 18.09], [-8.36, 4.83, 18.63], [-5.58, 6.44, 20.35], [-7.1, -0.88, 20.88], [-9.62, -0.88, 20.87], [-8.36, 6.59, 20.86], [-8.36, -1.61, 21.39], [-8.36, -1.63, 22.93], [-8.36, 4.85, 23.01], [-5.57, 6.4, 22.97], [-5.57, 6.44, 24.52], [-6.83, 5.72, 25.06], [-4.32, 5.72, 25.07], [-5.57, -1.76, 25.02], [-8.36, -1.6, 25.47], [-11.15, -0.0, 6.53], [-9.89, -2.5, 6.97], [-12.4, -2.49, 6.97], [-11.16, 4.99, 6.96], [-11.15, -3.22, 7.5], [-11.15, -3.23, 9.05], [-13.94, -1.61, 9.0], [-11.15, -0.0, 9.06], [-2.79, 4.83, 10.6], [-12.41, -0.73, 11.12], [-1.53, 4.1, 11.12], [-13.94, -3.37, 11.12], [-11.15, -3.22, 11.66], [-0.0, 3.22, 13.39], [-12.68, -4.1, 13.93], [-9.62, 5.56, 13.93], [-11.15, -1.45, 13.93], [-2.79, 4.83, 14.46], [-13.94, -4.83, 15.99], [-11.15, -3.22, 16.01], [-0.0, 3.22, 16.02], [-0.0, 3.22, 17.56], [-1.26, 2.49, 18.09], [-12.68, -2.34, 18.09], [-13.94, -0.15, 18.09], [-13.94, -4.83, 18.63], [-11.15, -3.22, 20.35], [-12.68, -0.88, 20.88], [-1.26, 3.95, 20.88], [-0.0, 1.76, 20.86], [-0.0, 3.22, 21.39], [-0.0, 3.2, 22.93], [-13.93, -4.8, 23.02], [-11.15, -3.24, 22.97], [-11.15, -3.22, 24.52], [-12.41, -3.93, 25.06], [-9.89, 5.72, 25.06], [-11.14, -1.76, 25.03], [-13.94, -1.59, 25.47], [-13.94, 4.83, 6.53], [-12.68, 2.33, 6.97], [-1.25, 7.17, 6.97], [-0.01, 4.99, 6.96], [-0.0, 6.44, 7.5], [-0.0, 6.43, 9.05], [-2.79, 8.05, 9.0], [-13.94, 4.83, 9.06], [-5.57, 0.0, 10.6], [-1.26, 8.93, 11.12], [-4.32, -0.73, 11.12], [-2.79, 6.28, 11.12], [-13.94, 1.61, 11.66], [-2.79, 8.05, 13.39], [-1.53, 5.56, 13.93], [-12.41, 0.73, 13.93], [-0.0, 8.2, 13.93], [-5.58, -0.0, 14.46], [-2.79, 4.83, 15.99], [-0.0, 6.44, 16.01], [-2.79, 8.05, 16.02], [-2.79, 8.05, 17.56], [-4.05, 7.32, 18.09], [-1.53, 7.32, 18.09], [-2.79, -0.15, 18.09], [-2.79, 4.83, 18.63], [-0.0, 6.44, 20.35], [-1.52, 8.78, 20.88], [-4.05, -0.88, 20.87], [-2.79, 6.59, 20.86], [-2.79, 8.04, 21.39], [-2.79, 8.03, 22.93], [-2.79, 4.84, 23.01], [-13.93, 1.58, 22.96], [-13.94, 1.61, 24.51], [-1.26, 5.72, 25.05], [-12.68, 0.89, 25.06], [-13.94, 3.06, 25.02], [-2.79, 8.05, 25.47], [-8.99, -2.12, 38.27], [-11.32, 4.7, 38.25], [-11.32, 5.05, 35.21], [-8.99, -2.58, 35.21], [-13.66, -2.53, 31.78], [-11.33, 4.23, 31.78], [-11.35, 4.68, 28.81], [-9.06, -2.99, 28.77], [-8.99, 2.71, 38.27], [-11.32, -0.13, 38.25], [-11.32, 0.22, 35.21], [-8.99, 2.25, 35.21], [-13.66, 2.21, 31.64], [-11.33, -0.51, 31.62], [-11.33, -0.16, 28.58], [-8.99, 1.85, 28.61], [-13.64, -2.12, 38.27], [-2.02, -0.13, 38.25], [-2.02, 0.22, 35.21], [-13.64, -2.58, 35.21], [-4.36, 2.25, 31.69], [-2.04, -0.59, 31.74], [-1.99, -0.15, 28.76], [-13.64, -2.99, 28.82], [-13.64, 2.71, 38.27], [-2.02, 4.7, 38.25], [-2.02, 5.05, 35.21], [-13.64, 2.25, 35.21], [-4.38, 7.06, 31.66], [-2.06, 4.31, 31.64], [-2.07, 4.69, 28.61], [-13.66, 1.86, 28.59], [-4.35, 2.71, 38.27], [-6.67, -0.13, 38.25], [-6.67, 0.22, 35.21], [-4.35, 2.25, 35.21], [-9.01, 2.22, 31.65], [-6.68, -0.53, 31.66], [-6.64, -0.14, 28.64], [-4.29, 1.84, 28.69], [-4.35, 7.53, 38.27], [-6.67, 4.7, 38.25], [-6.67, 5.05, 35.21], [-4.35, 7.08, 35.21], [-9.01, -2.54, 31.75], [-6.7, 4.26, 31.7], [-6.75, 4.68, 28.7], [-4.43, 6.67, 28.64]], "relaxed_positions_A": [[-8.36, 4.83, 6.53], [-7.11, 2.33, 6.97], [-9.62, 2.34, 6.97], [-8.37, 0.16, 6.96], [-8.36, 1.61, 7.5], [-8.37, 1.6, 9.05], [-11.15, 3.22, 9.0], [-8.36, 4.83, 9.06], [-13.94, 4.83, 10.6], [-9.62, 4.1, 11.12], [-12.68, 4.1, 11.12], [-11.15, 1.45, 11.12], [-8.36, 1.61, 11.66], [-11.15, 3.22, 13.39], [-9.89, 0.73, 13.93], [-6.83, 0.73, 13.93], [-8.36, 3.37, 13.93], [-13.94, 4.83, 14.46], [-11.15, 0.0, 15.99], [-8.36, 1.61, 16.01], [-11.15, 3.22, 16.02], [-11.15, 3.22, 17.56], [-12.41, 2.49, 18.09], [-9.89, 2.49, 18.09], [-11.15, 4.67, 18.09], [-11.15, 0.0, 18.63], [-8.36, 1.61, 20.35], [-9.89, 3.95, 20.89], [-12.41, 3.95, 20.89], [-11.15, 1.76, 20.89], [-11.15, 3.22, 21.41], [-11.15, 3.21, 22.95], [-11.15, -0.0, 23.01], [-8.37, 1.6, 22.99], [-8.36, 1.61, 24.53], [-9.62, 0.88, 25.08], [-7.1, 0.89, 25.07], [-8.36, 3.06, 25.06], [-11.15, 3.21, 25.47], [-2.79, 4.83, 6.53], [-1.53, 2.33, 6.97], [-4.04, 2.34, 6.97], [-2.8, 0.16, 6.96], [-2.79, 1.61, 7.5], [-2.79, 1.6, 9.05], [-5.57, 3.22, 9.0], [-2.79, 4.83, 9.06], [-8.36, 4.83, 10.6], [-4.05, 4.1, 11.12], [-7.1, 4.1, 11.12], [-5.58, 1.45, 11.12], [-2.79, 1.61, 11.66], [-5.58, 3.22, 13.39], [-4.32, 0.73, 13.93], [-1.26, 0.73, 13.93], [-2.79, 3.37, 13.93], [-8.36, 4.83, 14.46], [-5.58, 0.0, 15.99], [-2.79, 1.61, 16.01], [-5.58, 3.22, 16.02], [-5.58, 3.22, 17.56], [-6.83, 2.49, 18.09], [-4.32, 2.49, 18.09], [-5.58, 4.67, 18.09], [-5.58, 0.0, 18.63], [-2.79, 1.61, 20.35], [-4.31, 3.95, 20.89], [-6.84, 3.95, 20.89], [-5.58, 1.76, 20.88], [-5.58, 3.22, 21.4], [-5.57, 3.21, 22.94], [-5.57, 0.01, 23.02], [-2.79, 1.6, 23.0], [-2.79, 1.61, 24.54], [-4.04, 0.89, 25.08], [-1.53, 0.89, 25.08], [-2.79, 3.06, 25.07], [-5.58, 3.22, 25.47], [-5.57, -0.0, 6.53], [-4.32, 7.16, 6.97], [-6.83, 7.17, 6.97], [-5.58, 4.99, 6.96], [-5.58, 6.44, 7.5], [-5.58, 6.43, 9.05], [-8.36, -1.61, 9.0], [-5.57, -0.0, 9.06], [-11.15, 0.0, 10.6], [-6.83, -0.73, 11.12], [-9.89, -0.73, 11.12], [-8.36, 6.28, 11.12], [-5.58, 6.44, 11.66], [-8.36, -1.61, 13.39], [-7.1, 5.56, 13.93], [-4.05, 5.56, 13.93], [-5.58, -1.45, 13.93], [-11.15, 0.0, 14.46], [-8.36, 4.83, 15.99], [-5.58, 6.44, 16.01], [-8.36, -1.61, 16.02], [-8.36, -1.61, 17.56], [-9.62, -2.34, 18.09], [-7.1, -2.34, 18.09], [-8.36, -0.15, 18.09], [-8.36, 4.83, 18.63], [-5.58, 6.44, 20.35], [-7.1, -0.88, 20.89], [-9.62, -0.88, 20.89], [-8.36, 6.59, 20.88], [-8.36, -1.61, 21.4], [-8.36, -1.62, 22.94], [-8.37, 4.84, 23.02], [-5.57, 6.42, 23.0], [-5.58, 6.44, 24.54], [-6.83, 5.72, 25.08], [-4.32, 5.71, 25.09], [-5.57, -1.77, 25.07], [-8.36, -1.6, 25.47], [-11.15, -0.0, 6.53], [-9.89, -2.5, 6.97], [-12.4, -2.49, 6.97], [-11.16, 4.99, 6.96], [-11.15, -3.22, 7.5], [-11.15, -3.23, 9.05], [-13.94, -1.61, 9.0], [-11.15, -0.0, 9.06], [-2.79, 4.83, 10.6], [-12.41, -0.73, 11.12], [-1.53, 4.1, 11.12], [-13.94, -3.37, 11.12], [-11.15, -3.22, 11.66], [0.0, 3.22, 13.39], [-12.68, -4.1, 13.93], [-9.62, 5.56, 13.93], [-11.15, -1.45, 13.93], [-2.79, 4.83, 14.46], [-13.94, -4.83, 15.99], [-11.15, -3.22, 16.01], [0.0, 3.22, 16.02], [0.0, 3.22, 17.56], [-1.26, 2.49, 18.09], [-12.68, -2.34, 18.09], [-13.94, -0.15, 18.09], [-13.94, -4.83, 18.63], [-11.15, -3.22, 20.35], [-12.67, -0.88, 20.89], [-1.26, 3.95, 20.89], [-0.0, 1.76, 20.88], [-0.0, 3.22, 21.4], [-0.0, 3.21, 22.94], [-13.94, -4.82, 23.02], [-11.15, -3.22, 22.99], [-11.15, -3.22, 24.54], [-12.41, -3.94, 25.08], [-9.89, 5.72, 25.08], [-11.15, -1.76, 25.07], [-13.94, -1.6, 25.47], [-13.94, 4.83, 6.53], [-12.68, 2.33, 6.97], [-1.25, 7.17, 6.97], [-0.01, 4.99, 6.96], [-0.0, 6.44, 7.5], [-0.0, 6.43, 9.05], [-2.79, 8.05, 9.0], [-13.94, 4.83, 9.06], [-5.57, 0.0, 10.6], [-1.26, 8.93, 11.12], [-4.32, -0.73, 11.12], [-2.79, 6.28, 11.12], [-13.94, 1.61, 11.66], [-2.79, 8.05, 13.39], [-1.53, 5.56, 13.93], [-12.41, 0.73, 13.93], [0.0, 8.2, 13.93], [-5.58, 0.0, 14.46], [-2.79, 4.83, 15.99], [0.0, 6.44, 16.01], [-2.79, 8.05, 16.02], [-2.79, 8.05, 17.56], [-4.05, 7.32, 18.09], [-1.53, 7.32, 18.09], [-2.79, -0.15, 18.09], [-2.79, 4.83, 18.63], [0.0, 6.44, 20.35], [-1.52, 8.78, 20.89], [-4.05, -0.88, 20.89], [-2.79, 6.59, 20.88], [-2.79, 8.05, 21.41], [-2.79, 8.04, 22.95], [-2.79, 4.83, 23.02], [-13.94, 1.6, 22.99], [-13.94, 1.61, 24.53], [-1.26, 5.71, 25.07], [-12.68, 0.88, 25.08], [-13.94, 3.06, 25.06], [-2.79, 8.04, 25.47], [-9.0, -2.27, 38.22], [-11.32, 4.56, 38.2], [-11.32, 4.91, 35.16], [-9.0, -2.72, 35.16], [-13.65, -2.51, 31.81], [-11.35, 4.23, 31.79], [-11.35, 4.7, 28.82], [-9.08, -2.99, 28.81], [-9.0, 2.56, 38.22], [-11.32, -0.27, 38.2], [-11.32, 0.08, 35.16], [-9.0, 2.1, 35.16], [-13.66, 2.21, 31.65], [-11.33, -0.5, 31.6], [-11.32, -0.15, 28.52], [-8.98, 1.84, 28.6], [-13.65, -2.27, 38.22], [-2.03, -0.27, 38.2], [-2.03, 0.08, 35.16], [-13.65, -2.72, 35.16], [-4.35, 2.27, 31.72], [-2.05, -0.59, 31.76], [-1.97, -0.13, 28.76], [-13.63, -2.98, 28.84], [-13.65, 2.56, 38.22], [-2.03, 4.56, 38.2], [-2.03, 4.91, 35.16], [-13.65, 2.1, 35.16], [-4.37, 7.07, 31.69], [-2.06, 4.31, 31.62], [-2.08, 4.69, 28.56], [-13.67, 1.84, 28.58], [-4.36, 2.56, 38.22], [-6.68, -0.27, 38.2], [-6.68, 0.08, 35.16], [-4.36, 2.1, 35.16], [-9.0, 2.22, 31.66], [-6.68, -0.53, 31.65], [-6.62, -0.13, 28.61], [-4.28, 1.83, 28.71], [-4.36, 7.39, 38.22], [-6.68, 4.56, 38.2], [-6.68, 4.91, 35.16], [-4.36, 6.93, 35.16], [-9.0, -2.52, 31.79], [-6.71, 4.26, 31.71], [-6.77, 4.7, 28.7], [-4.44, 6.66, 28.66]], "largest_force_eV_per_A": 0.074}, "notes_on_the_results": {"warnings": ["Bi has few states at its Fermi level, which its faces, strain or doping can therefore move, and it's calculated without spin–orbit coupling."]}, "run_times": ["structure search with the learned potential PET-MAD and D3 (243 atoms): 717 s on 16 vCPUs (AMD EPYC).", "r²SCAN+rVV10 potentials and edges of a bulk crystal in our DFT code (13 atoms): 5 s on 16 vCPUs (AMD EPYC).", "HSE06 band edges of a bulk crystal in our DFT code (13 atoms): 21 s on 16 vCPUs (Intel Xeon).", "r²SCAN+rVV10 relaxation of a slab in our DFT code, 3 runs (48 to 243 atoms): 41 to 1,325 s each on 16 vCPUs (AMD EPYC).", "r²SCAN+rVV10 single point of a slab in our DFT code, 2 runs (195 to 243 atoms): 183 to 686 s each on 60 vCPUs (Intel Xeon).", "r²SCAN+rVV10 single point of a slab in our DFT code (48 atoms): 58 s on 16 vCPUs (AMD EPYC)."]}